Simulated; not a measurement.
{"material": "Pmc2₁ AlInN₂(100) [wurtzite (11-20)] on P6₃mc InN(10-10)", "family": "junctions of semiconductors and insulators", "design": {"substrate": "InN", "film": "AlInN2", "fit": 1}, "method": "One abrupt interface between two stoichiometric slabs in vacuum, at 0 K, with the film strained to the substrate. Indices are on the axes of each space group's standard setting. Each crystal was relaxed beforehand in r²SCAN+rVV10 in VASP. The learned potential PET-MAD ranked its faces and endings, and with D3 chose the arrangement, and but for magnetic metals and some other magnets set the film's thinning and inner displacements and each slab's far face, which DFT holds as they are. r²SCAN+rVV10 in our DFT code (PAW, 480 eV, dipole correction) relaxed up to 6 Å on each side of the interface, and the same atoms of each slab alone, for up to three pairs of endings. The values are those of the pair with the highest work of separation less the cost of its two cuts, which is the potential's less what the bare slabs gain in DFT. Band edges are those of the unstrained bulk crystals in HSE06, plus any spin–orbit shift from r²SCAN in VASP, lined up by the atoms' potentials in each slab's middle, and followed to the interface along any field there.", "check_against_measurements": {"summary": "The valence offsets were compared with published measurements on 103 pairs, whatever face was measured, and the conduction offsets on 40, many of them derived from measured gaps. They were 0.91 and 0.93 eV off (root mean square). Half of the valence offsets were within 0.38 eV, but 19 missed by over 1 eV, and the worst by 3.9 eV. Sorted afterwards, those with a face that is said to be made neutral by a partly filled plane, or with a warning of a field, did no better than predicting no change, and those with a gap of over 6 eV were about 1.2 eV off. The work and the dipole are unchecked. About a fifth of the library was added after this comparison: most of its magnets, ordered alloys and semimetals, every crystal of over 24 atoms, and those with Pr, Nd or a noble gas.", "properties": {"valence offset": {"bar": "missed, with a mean error in a change of 0.92 eV, against a bar of 0.35 and 1.76 for predicting no change", "least_change_taken_as_resolved": "0.95 eV"}, "conduction offset": {"bar": "missed, with a mean error in a change of 0.70 eV, against a bar of 0.35 and 1.42 for predicting no change", "least_change_taken_as_resolved": "0.95 eV"}}}, "warnings": ["Under this face, AlInN₂'s ordered cell has planes with unlike shares of In and Al, where a random alloy's are alike. So its bare levels and the values belong to this ordering and ending, and needn't be the alloy's.", "AlInN₂ is a small ordered cell, which stands for a crystal whose mixed atoms are usually disordered. Its gap and band edges may differ from a random one's by a few tenths of an eV.", "Nothing tests how far the two crystals would react in time, or whether this interface could be grown. Other faces, endings or oxygen contents can give very different values."], "caution": "Some of these results are doubtful; see the notes after them.", "substrate": {"formula": "InN", "space_group": "P6_3mc", "lattice_lengths_A": [3.54, 3.54, 5.723], "face": "(10-10)", "cells_in_the_ending": 1, "outer_planes_before_relaxing": "InN, InN at 1.0 Å", "on_the_relaxed_bare_face": "each element's outermost atom lies at a depth of 0.0 Å for N and 0.3 Å for In", "hse06_gap_eV": 0.68, "r2scan_rvv10_gap_without_spin_orbit_coupling_eV": 0.04, "spin_orbit_coupling_included": true, "bare_ionisation_energy_eV": 5.9, "bare_electron_affinity_eV": 5.21}, "film": {"formula": "AlInN2", "space_group": "Pmc2_1", "lattice_lengths_A": [3.288, 5.762, 5.368], "face": "(100)", "cells_in_the_ending": 1, "outer_planes_before_relaxing": "Al₂N₂, In₂N₂ at 1.6 Å", "on_the_relaxed_bare_face": "each element's outermost atom lies at a depth of 0.0 Å for N, 0.3 Å for Al and 1.6 Å for In", "note": "The lattice lengths are the unstrained crystal's, and the bare levels the strained film's.", "hse06_gap_eV": 2.51, "r2scan_rvv10_gap_without_spin_orbit_coupling_eV": 1.75, "spin_orbit_coupling_included": true, "bare_ionisation_energy_eV": 6.81, "bare_electron_affinity_eV": 4.29}, "fit": "2 cells of AlInN₂(100) on 3 of InN(10-10), with [010] along [0001], in 60.8 Å² and 192 atoms; the film is strained by −0.7% and −1.1% in the plane and +0.8% along its normal", "values": {"valence_offset_eV": -0.85, "conduction_offset_eV": 0.98, "work_of_separation_J_per_m2": 1.78, "shortest_distance_across_A": 1.91, "interface_dipole_eV": 0.06, "alignment": "straddling (type I), with the lower conduction edge in InN and the higher valence edge in InN"}, "standard_errors": {}, "definitions": {"valence_offset_eV": "The film's valence edge less the substrate's.", "conduction_offset_eV": "The film's conduction edge less the substrate's.", "work_of_separation_J_per_m2": "The energy to part the interface into two relaxed slabs, with the film still strained.", "shortest_distance_across_A": "The shortest distance between an atom of the substrate and one of the film.", "interface_dipole_eV": "How far joining raises the film's levels against the substrate's, from where a common vacuum level puts them."}, "search": ["the learned potential PET-MAD, with D3's dispersion, relaxed 32 placings of 2 pairs of endings, and has a work of separation of 1.73 J/m² for this one", "InN ends, before relaxing and in one cell of its face, in InN, InN at 1.0 Å", "AlInN₂ ends, before relaxing and in one cell of its face, in Al₂N₂, In₂N₂ at 1.6 Å", "AlInN₂'s indices are on its ordered cell's axes, and its (100) is the (11-20) face of its parent wurtzite"], "other_endings": ["in the same DFT with AlInN₂ ending in In₂N₂, Al₂N₂ at 1.6 Å, which ranks 0.07 J/m² behind: valence offset −0.07 eV, conduction offset +1.76 eV, dipole −0.33 eV and work of separation 1.70 J/m², with a bare ionisation energy of 5.63 eV for AlInN₂ and In–N nearest across (its joined cell's furthest atom, of In, moved 0.52 Å; less sure, for charge in r²SCAN's own bands)"], "bonding": "shortest distance across 1.91 Å (Al–N, the film's atom first); contacts within 1.17 times their covalent radii and 0.7 Å of both atoms' shortest: Al–N 3.3 per nm² at 1.91–1.97 Å, N–In 4.9 per nm² at 2.15–2.42 Å, Al–In 1.6 per nm² at 2.92 Å", "structure": {"cell_A": [[0.0, 5.723, 0.0], [-10.621, 0.0, 0.0], [0.0, 0.0, 56.0]], "symbols": "In N In N In N In N In N In N In N In N In N In N In N In N In N In N In N In N In N In N In N In N In N In N In N In N In N In N In N In N In N In N In N In N In N In N In N In N In N In N In N In N In N In N In N In N In N In N In N In N In In N N Al Al N N In In N N Al Al N N In In N N Al Al N N In In N N Al Al N N In In N N Al Al N N In In N N Al Al N N In In N N Al Al N N In In N N Al Al N N In In N N Al Al N N In In N N Al Al N N In In N N Al Al N N In In N N Al Al N N", "substrate_atoms": 96, "positions_from_the_learned_potential_A": [[-5.31, 5.55, 7.05], [-5.31, 3.54, 6.76], [-7.08, 2.88, 7.69], [-7.08, 0.72, 7.78], [-3.54, 5.71, 9.88], [-3.54, 3.56, 9.81], [-5.31, 2.89, 10.83], [-5.31, 0.71, 10.84], [-5.31, 0.01, 12.88], [-5.31, 3.57, 12.88], [-7.08, 2.87, 13.9], [-7.08, 0.7, 13.9], [-3.54, 0.01, 15.95], [-3.54, 3.57, 15.95], [-5.31, 2.87, 16.97], [-5.31, 0.7, 16.97], [-5.31, 0.01, 19.01], [-5.31, 3.57, 19.01], [-7.08, 2.87, 20.04], [-7.08, 0.7, 20.04], [-3.54, 0.01, 22.08], [-3.54, 3.57, 22.08], [-5.31, 2.87, 23.1], [-5.31, 0.7, 23.1], [-5.32, 0.04, 25.13], [-5.3, 3.6, 25.12], [-7.13, 2.9, 26.0], [-7.13, 0.75, 26.03], [-3.55, 0.09, 28.07], [-3.43, 3.67, 28.0], [-5.29, 2.99, 28.65], [-5.31, 0.97, 28.77], [-1.77, 5.55, 7.05], [-1.77, 3.54, 6.76], [-3.54, 2.88, 7.69], [-3.54, 0.72, 7.78], [-0.0, 5.71, 9.88], [-0.0, 3.56, 9.81], [-1.77, 2.89, 10.83], [-1.77, 0.71, 10.84], [-1.77, 0.01, 12.88], [-1.77, 3.57, 12.88], [-3.54, 2.87, 13.9], [-3.54, 0.7, 13.9], [-0.0, 0.01, 15.95], [-0.0, 3.57, 15.95], [-1.77, 2.87, 16.97], [-1.77, 0.7, 16.97], [-1.77, 0.01, 19.01], [-1.77, 3.57, 19.01], [-3.54, 2.87, 20.04], [-3.54, 0.7, 20.04], [-0.0, 0.01, 22.08], [-0.0, 3.57, 22.08], [-1.77, 2.87, 23.1], [-1.77, 0.7, 23.1], [-1.66, 0.02, 25.18], [-1.66, 3.57, 25.14], [-3.48, 2.88, 25.99], [-3.49, 0.73, 26.03], [-0.03, 5.68, 28.81], [-10.6, 3.48, 28.49], [-1.92, 2.73, 29.19], [-2.07, 0.61, 29.53], [-8.85, 5.55, 7.05], [-8.85, 3.54, 6.76], [-0.0, 2.88, 7.69], [-0.0, 0.72, 7.78], [-7.08, 5.71, 9.88], [-7.08, 3.56, 9.81], [-8.85, 2.89, 10.83], [-8.85, 0.71, 10.84], [-8.85, 0.01, 12.88], [-8.85, 3.57, 12.88], [-10.62, 2.87, 13.9], [-10.62, 0.7, 13.9], [-7.08, 0.01, 15.95], [-7.08, 3.57, 15.95], [-8.85, 2.87, 16.97], [-8.85, 0.7, 16.97], [-8.85, 0.01, 19.01], [-8.85, 3.57, 19.01], [-10.62, 2.87, 20.04], [-10.62, 0.7, 20.04], [-7.08, 0.01, 22.08], [-7.08, 3.57, 22.08], [-8.85, 2.87, 23.1], [-8.85, 0.7, 23.1], [-8.96, 0.03, 25.19], [-8.95, 3.58, 25.14], [-10.61, 2.84, 26.34], [-0.01, 0.66, 26.48], [-7.08, 0.13, 28.09], [-7.14, 3.71, 27.98], [-8.64, 2.86, 29.25], [-8.62, 0.74, 29.42], [-0.51, 0.74, 49.21], [-3.16, 2.58, 49.2], [-2.57, 0.59, 49.24], [-5.22, 2.74, 49.24], [-3.09, 5.46, 47.66], [-0.44, 3.6, 47.66], [-4.96, 5.3, 47.67], [-2.31, 3.76, 47.67], [-0.44, 0.66, 45.99], [-3.09, 2.67, 45.99], [-2.61, 0.57, 45.98], [-5.26, 2.76, 45.98], [-3.11, 5.45, 44.34], [-0.45, 3.61, 44.34], [-4.98, 5.3, 44.34], [-2.33, 3.75, 44.34], [-0.43, 0.66, 42.68], [-3.09, 2.67, 42.68], [-2.61, 0.57, 42.68], [-5.26, 2.76, 42.68], [-3.11, 5.45, 41.03], [-0.45, 3.61, 41.03], [-4.98, 5.3, 41.03], [-2.33, 3.75, 41.03], [-0.43, 0.66, 39.37], [-3.09, 2.67, 39.37], [-2.61, 0.57, 39.37], [-5.26, 2.76, 39.37], [-3.11, 5.45, 37.71], [-0.45, 3.61, 37.71], [-4.98, 5.3, 37.71], [-2.33, 3.75, 37.71], [-0.43, 0.66, 36.06], [-3.09, 2.67, 36.06], [-2.61, 0.57, 36.06], [-5.26, 2.76, 36.06], [-3.12, 5.45, 34.39], [-0.45, 3.63, 34.48], [-4.99, 5.32, 34.37], [-2.33, 3.74, 34.36], [-0.46, 0.71, 32.74], [-3.15, 2.68, 32.68], [-2.61, 0.59, 32.75], [-5.31, 2.69, 32.83], [-2.93, 5.44, 31.06], [-0.48, 3.78, 31.58], [-4.76, 5.1, 31.1], [-2.2, 3.69, 31.09], [-5.82, 0.74, 49.21], [-8.47, 2.58, 49.2], [-7.88, 0.59, 49.24], [-10.53, 2.74, 49.24], [-8.4, 5.46, 47.66], [-5.75, 3.6, 47.66], [-10.27, 5.3, 47.67], [-7.62, 3.76, 47.67], [-5.75, 0.66, 45.99], [-8.4, 2.67, 45.99], [-7.92, 0.57, 45.98], [-10.57, 2.76, 45.98], [-8.42, 5.45, 44.34], [-5.76, 3.61, 44.34], [-10.29, 5.3, 44.34], [-7.64, 3.75, 44.34], [-5.74, 0.66, 42.68], [-8.4, 2.67, 42.68], [-7.92, 0.57, 42.68], [-10.57, 2.76, 42.68], [-8.42, 5.45, 41.03], [-5.76, 3.61, 41.03], [-10.29, 5.3, 41.03], [-7.64, 3.75, 41.03], [-5.74, 0.66, 39.37], [-8.4, 2.67, 39.37], [-7.92, 0.57, 39.37], [-10.57, 2.76, 39.37], [-8.42, 5.45, 37.71], [-5.76, 3.61, 37.71], [-10.29, 5.3, 37.71], [-7.64, 3.75, 37.71], [-5.74, 0.66, 36.06], [-8.4, 2.67, 36.06], [-7.92, 0.57, 36.06], [-10.57, 2.76, 36.06], [-8.41, 5.46, 34.39], [-5.77, 3.61, 34.46], [-10.29, 5.33, 34.39], [-7.63, 3.76, 34.4], [-5.68, 0.61, 32.6], [-8.35, 2.66, 32.74], [-7.87, 0.58, 32.72], [-10.49, 2.72, 32.9], [-8.5, 5.53, 31.09], [-5.88, 3.76, 31.45], [-10.3, 5.28, 31.15], [-7.67, 3.79, 31.02]], "relaxed_positions_A": [[-5.31, 5.55, 7.05], [-5.31, 3.54, 6.76], [-7.08, 2.88, 7.69], [-7.08, 0.72, 7.78], [-3.54, 5.71, 9.88], [-3.54, 3.56, 9.81], [-5.31, 2.89, 10.83], [-5.31, 0.71, 10.84], [-5.31, 0.01, 12.88], [-5.31, 3.57, 12.88], [-7.08, 2.87, 13.9], [-7.08, 0.7, 13.9], [-3.54, 0.01, 15.95], [-3.54, 3.57, 15.95], [-5.31, 2.87, 16.97], [-5.31, 0.7, 16.97], [-5.31, 0.01, 19.01], [-5.31, 3.57, 19.01], [-7.08, 2.87, 20.04], [-7.08, 0.7, 20.04], [-3.54, 0.01, 22.08], [-3.54, 3.57, 22.08], [-5.31, 2.87, 23.1], [-5.31, 0.7, 23.1], [-5.32, 0.04, 25.13], [-5.3, 3.6, 25.11], [-7.13, 2.89, 26.0], [-7.14, 0.75, 26.03], [-3.55, 0.09, 28.08], [-3.43, 3.67, 27.99], [-5.29, 3.0, 28.66], [-5.32, 0.98, 28.75], [-1.77, 5.55, 7.05], [-1.77, 3.54, 6.76], [-3.54, 2.88, 7.69], [-3.54, 0.72, 7.78], [-0.0, 5.71, 9.88], [-0.0, 3.56, 9.81], [-1.77, 2.89, 10.83], [-1.77, 0.71, 10.84], [-1.77, 0.01, 12.88], [-1.77, 3.57, 12.88], [-3.54, 2.87, 13.9], [-3.54, 0.7, 13.9], [0.0, 0.01, 15.95], [0.0, 3.57, 15.95], [-1.77, 2.87, 16.97], [-1.77, 0.7, 16.97], [-1.77, 0.01, 19.01], [-1.77, 3.57, 19.01], [-3.54, 2.87, 20.04], [-3.54, 0.7, 20.04], [0.0, 0.01, 22.08], [0.0, 3.57, 22.08], [-1.77, 2.87, 23.1], [-1.77, 0.7, 23.1], [-1.66, 0.02, 25.18], [-1.65, 3.57, 25.15], [-3.48, 2.88, 25.99], [-3.49, 0.73, 26.03], [-0.04, 5.69, 28.81], [-10.6, 3.48, 28.49], [-1.93, 2.74, 29.19], [-2.06, 0.61, 29.55], [-8.85, 5.55, 7.05], [-8.85, 3.54, 6.76], [0.0, 2.88, 7.69], [-0.0, 0.72, 7.78], [-7.08, 5.71, 9.88], [-7.08, 3.56, 9.81], [-8.85, 2.89, 10.83], [-8.85, 0.71, 10.84], [-8.85, 0.01, 12.88], [-8.85, 3.57, 12.88], [-10.62, 2.87, 13.9], [-10.62, 0.7, 13.9], [-7.08, 0.01, 15.95], [-7.08, 3.57, 15.95], [-8.85, 2.87, 16.97], [-8.85, 0.7, 16.97], [-8.85, 0.01, 19.01], [-8.85, 3.57, 19.01], [-10.62, 2.87, 20.04], [-10.62, 0.7, 20.04], [-7.08, 0.01, 22.08], [-7.08, 3.57, 22.08], [-8.85, 2.87, 23.1], [-8.85, 0.7, 23.1], [-8.96, 0.03, 25.19], [-8.96, 3.58, 25.14], [-10.61, 2.85, 26.35], [-0.01, 0.66, 26.48], [-7.1, 0.13, 28.09], [-7.14, 3.71, 27.97], [-8.63, 2.86, 29.25], [-8.63, 0.74, 29.44], [-0.51, 0.73, 49.23], [-3.17, 2.57, 49.23], [-2.57, 0.58, 49.26], [-5.23, 2.73, 49.26], [-3.1, 5.45, 47.68], [-0.44, 3.59, 47.68], [-4.97, 5.29, 47.69], [-2.31, 3.75, 47.69], [-0.44, 0.65, 46.01], [-3.1, 2.66, 46.01], [-2.61, 0.56, 46.01], [-5.27, 2.75, 46.0], [-3.12, 5.44, 44.36], [-0.46, 3.6, 44.36], [-4.99, 5.3, 44.36], [-2.33, 3.74, 44.36], [-0.44, 0.65, 42.71], [-3.09, 2.66, 42.71], [-2.61, 0.56, 42.71], [-5.26, 2.75, 42.71], [-3.12, 5.44, 41.05], [-0.46, 3.6, 41.05], [-4.99, 5.3, 41.05], [-2.33, 3.74, 41.05], [-0.44, 0.65, 39.39], [-3.09, 2.66, 39.39], [-2.61, 0.56, 39.39], [-5.26, 2.75, 39.39], [-3.12, 5.44, 37.74], [-0.46, 3.6, 37.74], [-4.99, 5.3, 37.74], [-2.33, 3.74, 37.74], [-0.44, 0.65, 36.08], [-3.09, 2.66, 36.08], [-2.61, 0.56, 36.08], [-5.26, 2.75, 36.08], [-3.12, 5.44, 34.41], [-0.46, 3.62, 34.49], [-4.99, 5.31, 34.4], [-2.33, 3.73, 34.39], [-0.46, 0.69, 32.75], [-3.15, 2.68, 32.69], [-2.61, 0.59, 32.77], [-5.31, 2.68, 32.84], [-2.94, 5.44, 31.07], [-0.47, 3.76, 31.57], [-4.75, 5.08, 31.13], [-2.2, 3.69, 31.1], [-5.82, 0.73, 49.23], [-8.48, 2.57, 49.23], [-7.88, 0.58, 49.26], [-10.54, 2.73, 49.26], [-8.41, 5.45, 47.68], [-5.75, 3.59, 47.68], [-10.28, 5.29, 47.69], [-7.62, 3.75, 47.69], [-5.75, 0.65, 46.01], [-8.41, 2.66, 46.01], [-7.92, 0.56, 46.01], [-10.58, 2.75, 46.0], [-8.43, 5.44, 44.36], [-5.77, 3.6, 44.36], [-10.3, 5.3, 44.36], [-7.64, 3.74, 44.36], [-5.75, 0.65, 42.71], [-8.41, 2.66, 42.71], [-7.92, 0.56, 42.71], [-10.58, 2.75, 42.71], [-8.43, 5.44, 41.05], [-5.77, 3.6, 41.05], [-10.3, 5.3, 41.05], [-7.64, 3.74, 41.05], [-5.75, 0.65, 39.39], [-8.41, 2.66, 39.39], [-7.92, 0.56, 39.39], [-10.58, 2.75, 39.39], [-8.43, 5.44, 37.74], [-5.77, 3.6, 37.74], [-10.3, 5.3, 37.74], [-7.64, 3.74, 37.74], [-5.75, 0.65, 36.08], [-8.41, 2.66, 36.08], [-7.92, 0.56, 36.08], [-10.58, 2.75, 36.08], [-8.41, 5.45, 34.41], [-5.77, 3.61, 34.47], [-10.29, 5.31, 34.42], [-7.63, 3.75, 34.42], [-5.69, 0.6, 32.61], [-8.35, 2.66, 32.74], [-7.88, 0.57, 32.74], [-10.49, 2.71, 32.92], [-8.5, 5.53, 31.1], [-5.87, 3.74, 31.43], [-10.3, 5.27, 31.17], [-7.67, 3.79, 31.03]], "largest_force_eV_per_A": 0.04}, "notes_on_the_results": {"warnings": ["r²SCAN all but closes InN's gap, so its edges are less sure."]}, "run_times": ["structure search with the learned potential PET-MAD and D3 (192 atoms): 492 s on 16 vCPUs (AMD EPYC).", "r²SCAN+rVV10 potentials and edges of a bulk crystal in our DFT code, 2 runs (4 to 8 atoms): 4 to 5 s each on 16 vCPUs (AMD EPYC).", "HSE06 band edges of a bulk crystal in our DFT code, 2 runs (4 to 8 atoms): 6 to 9 s each on 16 vCPUs (AMD EPYC).", "r²SCAN+rVV10 relaxation of a slab in our DFT code, 5 runs (96 to 192 atoms): 69 to 613 s each on 16 vCPUs (AMD EPYC, Intel Xeon).", "r²SCAN+rVV10 single point of a slab in our DFT code, 5 runs (96 to 192 atoms): 31 to 195 s each on 16 vCPUs (AMD EPYC)."]}